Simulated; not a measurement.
{"formula": "NaLi2PSe4", "space_group": "I-42m", "property": "band gap", "method": {"name": "HSE06, without phonons or spin–orbit coupling, but for the values that name the coupling", "program": "dft", "known_error": "In our tests on 150 semiconductors to which it gave 1 to 4 eV, HSE06 missed the measured gap by 0.3 eV on average, and was up to about 1 eV too narrow in ionic ones."}, "notes": ["Coordinates of k are in the reciprocal axes of the conventional cell."], "structure": {"cell": {"a": 6.63, "c": 8.506}, "sites": [["Na", "2a", 0, 0, 0], ["Li", "4d", 0, 0.5, 0.25], ["P", "2b", 0, 0, 0.5], ["Se", "8i", 0.1952, 0.1952, 0.3537]], "relaxed_in": "r²SCAN", "starting_structure": "a guess, made by putting other elements into another crystal's structure, and relaxing or resizing it with learned potentials"}, "values": {"band_gap_eV": 2.38, "gap_type": "direct", "valence_top_at": "zone-boundary point k = (0, 0, 1)", "conduction_bottom_at": "zone-boundary point k = (0, 0, 1)", "least_direct_gap_eV": 2.38, "band_gap_with_spin_orbit_eV": 2.34}, "ground_state": {"method": "r²SCAN", "program": "dft", "energy_above_hull_meV_per_atom": 0, "band_gap_eV": 1.79, "magnetic_order": "none"}, "notes_on_the_results": {"notes": ["The gap with spin–orbit coupling is HSE06's, less the 0.04 eV that the coupling takes from the gap in r²SCAN on this structure."]}, "run_times": {"this_property": ["HSE06 single point with band energies (8 atoms, 75 k-points, bands at 3 k-points): 12 s on 16 vCPUs (AMD EPYC).", "r²SCAN+SOC single point with band energies (8 atoms, 75 k-points, with a search for the band edges over many further k-points): 10 s on 16 vCPUs (AMD EPYC).", "Together these used 5.9 vCPU-minutes.", "Of these, the runs added for a study of the band edges with spin–orbit coupling (methods run: r²SCAN+SOC) used 2.7 vCPU-minutes.", "A calculation may also rest on runs that weren't added for it."]}}